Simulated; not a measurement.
{"formula": "Fr2RbAsF6", "space_group": "Fm-3m", "property": "electric field gradients and quadrupole couplings", "method": {"name": "r²SCAN", "program": "dft", "known_error": "In our tests on 74 crystals, 83 quadrupole couplings of various elements lay typically 10% from the measured ones, and within 25% four times in five, though small ones can be far off."}, "notes": ["The gradients are for atoms at rest. Vzz is the tensor's principal value of largest size.", "The values leave out spin–orbit coupling.", "The remaining notes are on the crystal's structure and ground state.", "Nearly all the compounds of Fr from which the hull is built are copies of like elements' compounds, so a missing competing phase is likelier than usual.", "The gap of a halide in r²SCAN is typically 25 to 35% too narrow, by our tests."], "values": {"sites": {"Fr": {"Vzz_1e21_V_per_m2": 0.0}, "Rb": {"Vzz_1e21_V_per_m2": 0.0}, "As": {"Vzz_1e21_V_per_m2": 0.0}, "F": {"Vzz_1e21_V_per_m2": 6.85, "asymmetry": 0.0, "Vzz_axis": "along ⟨100⟩ (towards a neighbouring As)"}}}, "structure": {"cell": {"a": 9.499}, "sites": [["Fr", "8c", 0.25, 0.25, 0.25], ["Rb", "4a", 0, 0, 0], ["As", "4b", 0.5, 0.5, 0.5], ["F", "24e", 0.283, 0, 0]], "relaxed_in": "r²SCAN", "starting_structure": "a guess, made by putting other elements into another crystal's structure, with its cell estimated from like compounds, by learned potentials and a fit to DFT's volumes"}, "ground_state": {"method": "r²SCAN", "program": "dft", "energy_above_hull_meV_per_atom": 34, "magnetic_order": "none"}, "notes_on_the_results": {"notes": ["Among the atoms of F, Vzz lies along 3 different directions.", "By Löwdin's projections, F's p orbital along the axis of Vzz holds 1.80 electrons, and the two across it 1.95 each on average. These counts move charge from anions to cations, so they compare only between sites with like neighbours, and to about 0.03 electron. In our tests an imbalance of under 0.2 electron followed the gradient poorly."]}, "run_times": {"this_property": ["r²SCAN single point with electric field gradients (10 atoms, 6×6×6 k-mesh): 22 s on 4 vCPUs (Intel Xeon).", "r²SCAN single point (10 atoms, 6×6×6 k-mesh): 21 s on 4 vCPUs (Intel Xeon).", "Together these used 2.9 vCPU-minutes."]}}